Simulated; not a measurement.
{"series": "The (001) films of NiSi (MnP type) with both faces ending in Si that, as cut, lies 0.59 Å above the next layer, of Ni, with O on the upper face", "what_changes": "the thickness", "about": "These values are gathered from the members' own records, and the series may have further members that aren't given here. A pair of members is compared in the methods that have both. The methods disagree on it if two put it in opposite orders, each by more than any stated margin, and it's otherwise too close to tell if one is within that margin. Signs are counted likewise. A percentage is null where the mean size is within the margin. Agreement between methods doesn't show that they're right.", "quantities": [{"quantity": "the ballistic conductance per area along [010], in 1/(fΩ m²)", "methods_and_checks": ["Plane-wave DFT in VASP, for perfect, free-standing cuts through the crystal, relaxed in r²SCAN, and scaled to each other method's lattice. The cover has one atom in each repeat of the bare film, or 5.9 per nm². It's perfectly ordered, so it changes the bands but scatters nothing. Its atoms lie 3.3 Å apart, in rows that are 5.1 Å apart and run at 0° to [010] and 90° to [100]. Sizes are nominal. The ballistic conductance counts the open channels at 300 K, and isn't a resistivity. It hasn't been checked against measurements."], "members": [{"member": "0.84 nm, of Ni6OSi6", "note": "Of the bare film. It has moments in r²SCAN, unlike the bulk in these runs. r²SCAN tends to overestimate a metal's moments, so they may be too large or spurious. Of the bare film. Only r²SCAN's values are of a state with spin, as the other methods' final runs have none, which is part of their spread. Of the bare film. Of the bare film. In r²SCAN two starts ended in different states of the spins. ", "r²SCAN": 0.511, "PBEsol": 0.53, "RPBE": 0.52}, {"member": "1.11 nm, of Ni8OSi8", "r²SCAN": 0.398, "PBEsol": 0.407, "RPBE": 0.395}], "agreement": {"margin": 0.02, "all methods": {"on_each_member's_sign": {"agree": 2, "disagree": 0}, "on_each_pair's_order": {"agree": 1, "disagree": 0}}, "PBEsol against r²SCAN": {"on_each_member's_sign": {"agree": 2, "disagree": 0}, "on_each_pair's_order": {"agree": 1, "disagree": 0}, "mean_difference": 0.014, "mean_absolute_difference_as_percent_of_the_mean_size": 3.1, "mean_absolute_difference_in_changes_between_members_as_percent_of_their_mean_size": 8.8}, "RPBE against r²SCAN": {"on_each_member's_sign": {"agree": 2, "disagree": 0}, "on_each_pair's_order": {"agree": 1, "disagree": 0}, "mean_difference": 0.003, "mean_absolute_difference_as_percent_of_the_mean_size": 1.3, "mean_absolute_difference_in_changes_between_members_as_percent_of_their_mean_size": 10.6}}}, {"quantity": "the ballistic conductance per area along [100], in 1/(fΩ m²)", "methods_and_checks": ["Plane-wave DFT in VASP, for perfect, free-standing cuts through the crystal, relaxed in r²SCAN, and scaled to each other method's lattice. The cover has one atom in each repeat of the bare film, or 5.9 per nm². It's perfectly ordered, so it changes the bands but scatters nothing. Its atoms lie 3.3 Å apart, in rows that are 5.1 Å apart and run at 0° to [010] and 90° to [100]. Sizes are nominal. The ballistic conductance counts the open channels at 300 K, and isn't a resistivity. It hasn't been checked against measurements."], "members": [{"member": "0.84 nm, of Ni6OSi6", "note": "Of the bare film. It has moments in r²SCAN, unlike the bulk in these runs. r²SCAN tends to overestimate a metal's moments, so they may be too large or spurious. Of the bare film. Only r²SCAN's values are of a state with spin, as the other methods' final runs have none, which is part of their spread. Of the bare film. Of the bare film. In r²SCAN two starts ended in different states of the spins. ", "r²SCAN": 0.441, "PBEsol": 0.43, "RPBE": 0.405}, {"member": "1.11 nm, of Ni8OSi8", "r²SCAN": 0.491, "PBEsol": 0.494, "RPBE": 0.47}], "agreement": {"margin": 0.02, "all methods": {"on_each_member's_sign": {"agree": 2, "disagree": 0}, "on_each_pair's_order": {"agree": 1, "disagree": 0}}, "PBEsol against r²SCAN": {"on_each_member's_sign": {"agree": 2, "disagree": 0}, "on_each_pair's_order": {"agree": 1, "disagree": 0}, "mean_difference": -0.004, "mean_absolute_difference_as_percent_of_the_mean_size": 1.5, "mean_absolute_difference_in_changes_between_members_as_percent_of_their_mean_size": 28.0}, "RPBE against r²SCAN": {"on_each_member's_sign": {"agree": 2, "disagree": 0}, "on_each_pair's_order": {"agree": 1, "disagree": 0}, "mean_difference": -0.0285, "mean_absolute_difference_as_percent_of_the_mean_size": 6.1, "mean_absolute_difference_in_changes_between_members_as_percent_of_their_mean_size": 30.0}}}, {"quantity": "the adsorption energy over half a molecule, in eV", "methods_and_checks": ["Plane-wave DFT in VASP, for perfect, free-standing cuts through the crystal, relaxed in r²SCAN, and scaled to each other method's lattice. The cover has one atom in each repeat of the bare film, or 5.9 per nm². It's perfectly ordered, so it changes the bands but scatters nothing. Its atoms lie 3.3 Å apart, in rows that are 5.1 Å apart and run at 0° to [010] and 90° to [100]. Sizes are nominal. The ballistic conductance counts the open channels at 300 K, and isn't a resistivity. It hasn't been checked against measurements."], "members": [{"member": "0.84 nm, of Ni6OSi6", "note": "Of the bare film. It has moments in r²SCAN, unlike the bulk in these runs. r²SCAN tends to overestimate a metal's moments, so they may be too large or spurious. Of the bare film. Only r²SCAN's values are of a state with spin, as the other methods' final runs have none, which is part of their spread. Of the bare film. Of the bare film. In r²SCAN two starts ended in different states of the spins. ", "r²SCAN": -3.11, "PBEsol": -2.99, "RPBE": -2.65}, {"member": "1.11 nm, of Ni8OSi8", "r²SCAN": -3.12, "PBEsol": -2.99, "RPBE": -2.65}], "agreement": {"margin": 0.03, "all methods": {"on_each_member's_sign": {"agree": 2, "disagree": 0}, "on_each_pair's_order": {"agree": 0, "disagree": 0, "too_close_to_tell": 1}}, "PBEsol against r²SCAN": {"on_each_member's_sign": {"agree": 2, "disagree": 0}, "on_each_pair's_order": {"agree": 0, "disagree": 0, "too_close_to_tell": 1}, "mean_difference": 0.125, "mean_absolute_difference_as_percent_of_the_mean_size": 4.0, "mean_absolute_difference_in_changes_between_members_as_percent_of_their_mean_size": null}, "RPBE against r²SCAN": {"on_each_member's_sign": {"agree": 2, "disagree": 0}, "on_each_pair's_order": {"agree": 0, "disagree": 0, "too_close_to_tell": 1}, "mean_difference": 0.465, "mean_absolute_difference_as_percent_of_the_mean_size": 14.9, "mean_absolute_difference_in_changes_between_members_as_percent_of_their_mean_size": null}}}]}